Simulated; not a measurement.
{"formula": "Fr4Mg3H10", "space_group": "Cmce", "property": "relaxed structure and formation energy", "method": {"name": "r²SCAN", "program": "dft", "known_error": "On compounds other than oxides and halides in our tests, it missed measured formation enthalpies by 0.06 eV per atom and volumes by 1.6% on average."}, "notes": ["The values with spin–orbit coupling rest on a further run, with no atom moved. All the others leave it out.", "The hull is built from a list of measured and predicted phases of these elements, in the same method. Most of those were relaxed by a learned potential and then loosely by DFT, which in a few left the potential's cell as it was.", "The formation energy leaves out zero-point energy, which matters with so much hydrogen.", "A label such as Fr1 counts that element's sites, in the structure's order.", "The formation energy is relative to bcc Fr (a calculated form, as the solid has never been made), hcp Mg and H₂ molecules.", "Our list of phases has no other structure of this formula, so none was compared.", "Nearly all the compounds of Fr from which the hull is built are copies of like elements' compounds, so a missing competing phase is likelier than usual.", "Francium has no stable isotope, so this crystal is radioactive.", "The gap in r²SCAN is typically 20 to 30% too narrow, by our tests."], "values": {"formation_energy_eV_per_atom": -0.304, "energy_above_hull_meV_per_atom": 0, "band_gap_eV": 3.5, "gap_is_direct": true, "least_direct_gap_eV": 3.5, "density_g_per_cm3": 4.92, "volume_Å3_per_atom": 19.37, "magnetic_order": "none", "formation_energy_with_spin_orbit_eV_per_atom": -0.307, "band_gap_with_spin_orbit_eV": 3.5, "least_direct_gap_with_spin_orbit_eV": 3.5, "dimensions_of_bonding": 3, "is_polar": false, "nearest_neighbours_Å": {"Mg–H": 1.89, "Fr–H": 3.08}, "neighbours": {"Fr1": "10 H at 3.08 to 3.21 Å", "Fr2": "11 H at 3.18 to 3.54 Å", "Mg1": "6 H (4 at 1.97 and 2 at 1.98 Å) [MgH₆ octahedron, angles 81 to 99°]", "Mg2": "6 H (1 at 1.89, 2 at 2.05 and 3 at 2.07 Å) [MgH₆ octahedron, angles 76 to 101°]", "H1": "2 Mg at 2.05 Å (173° apart) and 4 Fr (2 at 3.21 and 2 at 3.37 Å)", "H2 and H4": "2 Mg at 1.97 to 2.07 Å (86° apart) and 4 Fr at 3.08 to 3.40 Å", "H3": "1 Mg at 1.89 Å and 5 Fr at 3.16 to 3.54 Å"}, "shortest_distances_of_other_pairs_Å": {"Mg–Mg": 2.75, "Fr–Mg": 3.75}, "lowest_mixture_of_other_formulas": [{"formula": "FrMgH3", "space_group": "Pmmn", "share_of_atoms": 0.588, "formation_energy_eV_per_atom": -0.303, "structure_is_by_analogy": true}, {"formula": "Fr2MgH4", "space_group": "Pnma", "share_of_atoms": 0.412, "formation_energy_eV_per_atom": -0.284, "structure_is_by_analogy": true}], "energy_above_that_mixture_meV_per_atom": -9}, "structure": {"cell": {"a": 6.329, "b": 15.003, "c": 13.873}, "sites": [["Fr", "8f", 0, 0.0506, 0.3604], ["Fr", "8f", 0, 0.2478, 0.1065], ["Mg", "4a", 0, 0, 0], ["Mg", "8f", 0, 0.1134, 0.844], ["H", "8e", 0.25, 0.3951, 0.25], ["H", "8f", 0, 0.0235, 0.1402], ["H", "8f", 0, 0.2391, 0.8517], ["H", "16g", 0.2027, 0.0925, 0.9592]], "relaxed_in": "r²SCAN", "before_relaxation": {"source": "a guess, made by putting other elements into another crystal's structure, with its cell estimated from like compounds, by learned potentials and a fit to DFT's volumes", "space_group": "Cmce", "cell": {"a": 6.311, "b": 14.902, "c": 13.853}, "sites": [["Fr", "8f", 0, 0.0458, 0.3612], ["Fr", "8f", 0, 0.2465, 0.1059], ["Mg", "4a", 0, 0, 0], ["Mg", "8f", 0, 0.1173, 0.8445], ["H", "8e", 0.25, 0.3914, 0.25], ["H", "8f", 0, 0.0227, 0.1415], ["H", "8f", 0, 0.2455, 0.8538], ["H", "16g", 0.2037, 0.0948, 0.96]]}}, "notes_on_the_results": {"notes": ["DFT reaches this structure both by itself and after a learned potential has taken the relaxation's first steps. No distortion of lower symmetry was looked for, except any that an order of spins or orbitals brings, so the crystal may be unstable against one.", "Through its 6 H, Mg1 shares faces with 2 Mg. Through its 6 H, Mg2 shares a face with 1 Mg, and corners with 2 Mg (Mg–H–Mg 173°). That count leaves out Fr.", "The relaxed crystal is itself among the listed phases, one built by analogy with a form of Cs₄Mg₃H₁₀.", "No moments survive from a start with parallel spins.", "The band gap is direct, at Γ."]}, "run_times": {"relaxation_and_ground_state": ["The learned potential PET-MAD, first guess at the structure, which DFT may not use (34 atoms): 13 s on 4 vCPUs (AMD EPYC).", "r²SCAN single point, 2 runs (34 atoms): 18 s (81 k-points) and 45 s (16 k-points, spin-polarised) on 16 vCPUs (Intel Xeon).", "r²SCAN single point, 2 runs (34 atoms): 52 s (12 k-points) and 1.9 min (16 k-points, spin-polarised) on 4 vCPUs (Intel Xeon).", "r²SCAN relaxation, 2 runs (34 atoms): 31 s (12 k-points, 4 steps) and 61 s (16 k-points, 7 steps) on 16 vCPUs (Intel Xeon).", "r²SCAN single point with band energies, 2 runs (34 atoms, 16 k-points): 17 s (bands at 11 k-points) and 26 s (bands at 31 k-points) on 16 vCPUs (Intel Xeon).", "r²SCAN+SOC single point with band energies (34 atoms, 12 k-points, bands at 12 k-points): 3.9 min on 16 vCPUs (Intel Xeon).", "Together these used 2.1 vCPU-hours."]}}